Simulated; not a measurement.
{"series": "Reactions of RuCl2(CO)2 in the gas: oxidative addition", "what_changes": "the other molecule", "about": "These values are gathered from the members' own records, and the series may have further members that aren't given here. A pair of members is compared in the methods that have both. The methods disagree on it if two put it in opposite orders, each by more than any stated margin, and it's otherwise too close to tell if one is within that margin. Signs are counted likewise. A percentage is null where the mean size is within the margin. Agreement between methods doesn't show that they're right.", "quantities": [{"quantity": "the reaction's enthalpy at 298 K, in kJ/mol", "methods_and_checks": ["Single points in def2-TZVPD in PySCF, on ωB97X-D3(BJ) structures (or in a few cases ωB97X-V's) that the learned potential OrbMol-v2 proposed, with harmonic thermal terms. Each is one reaction of free molecules in the gas, which was listed by rule, and the pair may react faster in another way. Against measurements on small molecules, ωB97M-V missed three of our five marks. Its reaction enthalpies are off by 7 kJ/mol on average (8%) in 27 cases with no transition metal, which passed, and by 20 (24%) in 14 with one, which missed. Its 16 rates of abstraction are off threefold on average, which passed. Its 12 other rates are off twentyfold, and their changes between like cases by 106%, which missed. The worst are its only two of transition metals: Ti(NMe2)4 with NH3 is ten million times too slow, for no known reason, and Fe(CO)4 with H2, which changes spin, 20,000 times too fast. Its 20 activation energies are off by 7 kJ/mol (42%), which missed. In that order CCSD(T), which lacks that Ti case, is off by 6%, 16%, elevenfold, eightfold and 21%. Four more cases have no calculated rate. Nearly all the rates are of silanes and germanes, and none is of Mo, W, Ru, Rh or Ir, nor of an exchange between centres, a silylation, an addition to an oxo or a transfer of O."], "members": [{"member": "RuCl2(CO)2 + CH3CH2I → Ru(C2H5)Cl2I(CO)2", "note": "Its own record has doubts.", "ωB97M-V": -11.1, "PW6B95-D3(BJ)": -8.2, "PBE0-D3(BJ)": -3.4, "r²SCAN-D4": -5.6}, {"member": "RuCl2(CO)2 + CH3OH → RuH(CH3O)Cl2(CO)2", "note": "Its own record has doubts.", "ωB97M-V": 91.8, "PW6B95-D3(BJ)": 97.9, "PBE0-D3(BJ)": 99.6, "r²SCAN-D4": 70.9}, {"member": "RuCl2(CO)2 + CH4 → RuH(CH3)Cl2(CO)2", "note": "Its own record has doubts.", "ωB97M-V": 78.3, "PW6B95-D3(BJ)": 90.2, "PBE0-D3(BJ)": 82.7, "r²SCAN-D4": 74.4}, {"member": "RuCl2(CO)2 + H2 → RuH2Cl2(CO)2", "note": "Its own record has doubts.", "ωB97M-V": -12.1, "PW6B95-D3(BJ)": 9.9, "PBE0-D3(BJ)": 5.1, "r²SCAN-D4": 10.5}, {"member": "RuCl2(CO)2 + H2O → RuH(OH)Cl2(CO)2", "note": "Its own record has doubts.", "ωB97M-V": 93.9, "PW6B95-D3(BJ)": 103.2, "PBE0-D3(BJ)": 103.1, "r²SCAN-D4": 78.0}, {"member": "RuCl2(CO)2 + HCl → RuHCl3(CO)2", "note": "Its own record has doubts.", "ωB97M-V": 62.4, "PW6B95-D3(BJ)": 67.3, "PBE0-D3(BJ)": 66.2, "r²SCAN-D4": 52.9}, {"member": "RuCl2(CO)2 + HI → RuHCl2I(CO)2", "note": "Its own record has doubts.", "ωB97M-V": 9.8, "PW6B95-D3(BJ)": 7.3, "PBE0-D3(BJ)": 4.9, "r²SCAN-D4": -3.7}, {"member": "RuCl2(CO)2 + N2H4 → Ru(NH2)2Cl2(CO)2", "note": "Its own record has doubts.", "ωB97M-V": -73.1, "PW6B95-D3(BJ)": -74.3, "PBE0-D3(BJ)": -70.5, "r²SCAN-D4": -109.1}, {"member": "RuCl2(CO)2 + NH3 → RuH(NH2)Cl2(CO)2", "note": "Its own record has doubts.", "ωB97M-V": 56.8, "PW6B95-D3(BJ)": 65.5, "PBE0-D3(BJ)": 62.9, "r²SCAN-D4": 45.3}, {"member": "RuCl2(CO)2 + Si2H6 → Ru(SiH3)2Cl2(CO)2", "note": "Its own record has doubts.", "ωB97M-V": -100.4, "PW6B95-D3(BJ)": -96.7, "PBE0-D3(BJ)": -98.9, "r²SCAN-D4": -105.3}], "agreement": {"margin": 4.0, "all methods": {"on_each_member's_sign": {"agree": 7, "disagree": 1, "too_close_to_tell": 2}, "on_each_pair's_order": {"agree": 37, "disagree": 1, "too_close_to_tell": 7}}, "PW6B95-D3(BJ) against ωB97M-V": {"on_each_member's_sign": {"agree": 9, "disagree": 1}, "on_each_pair's_order": {"agree": 41, "disagree": 0, "too_close_to_tell": 4}, "mean_difference": 6.58, "mean_absolute_difference_as_percent_of_the_mean_size": 12.4, "mean_absolute_difference_in_changes_between_members_as_percent_of_their_mean_size": 9.9}, "PBE0-D3(BJ) against ωB97M-V": {"on_each_member's_sign": {"agree": 8, "disagree": 1, "too_close_to_tell": 1}, "on_each_pair's_order": {"agree": 41, "disagree": 0, "too_close_to_tell": 4}, "mean_difference": 5.54, "mean_absolute_difference_as_percent_of_the_mean_size": 11.1, "mean_absolute_difference_in_changes_between_members_as_percent_of_their_mean_size": 8.1}, "r²SCAN-D4 against ωB97M-V": {"on_each_member's_sign": {"agree": 8, "disagree": 1, "too_close_to_tell": 1}, "on_each_pair's_order": {"agree": 38, "disagree": 1, "too_close_to_tell": 6}, "mean_difference": -8.8, "mean_absolute_difference_as_percent_of_the_mean_size": 24.5, "mean_absolute_difference_in_changes_between_members_as_percent_of_their_mean_size": 22.1}}}, {"quantity": "the enthalpy of the fastest path's highest saddle over the free reactants at 298 K, in kJ/mol", "methods_and_checks": ["Single points in def2-TZVPD in PySCF, on ωB97X-D3(BJ) structures (or in a few cases ωB97X-V's) that the learned potential OrbMol-v2 proposed, with harmonic thermal terms. Each is one reaction of free molecules in the gas, which was listed by rule, and the pair may react faster in another way. Against measurements on small molecules, ωB97M-V missed three of our five marks. Its reaction enthalpies are off by 7 kJ/mol on average (8%) in 27 cases with no transition metal, which passed, and by 20 (24%) in 14 with one, which missed. Its 16 rates of abstraction are off threefold on average, which passed. Its 12 other rates are off twentyfold, and their changes between like cases by 106%, which missed. The worst are its only two of transition metals: Ti(NMe2)4 with NH3 is ten million times too slow, for no known reason, and Fe(CO)4 with H2, which changes spin, 20,000 times too fast. Its 20 activation energies are off by 7 kJ/mol (42%), which missed. In that order CCSD(T), which lacks that Ti case, is off by 6%, 16%, elevenfold, eightfold and 21%. Four more cases have no calculated rate. Nearly all the rates are of silanes and germanes, and none is of Mo, W, Ru, Rh or Ir, nor of an exchange between centres, a silylation, an addition to an oxo or a transfer of O."], "members": [{"member": "RuCl2(CO)2 + CH3CH2I → Ru(C2H5)Cl2I(CO)2", "note": "Its own record has doubts.", "ωB97M-V": 27.7, "PW6B95-D3(BJ)": 27.1, "PBE0-D3(BJ)": 33.6, "r²SCAN-D4": 33.7}, {"member": "RuCl2(CO)2 + CH3OH → RuH(CH3O)Cl2(CO)2", "note": "Its own record has doubts.", "ωB97M-V": 124.3, "PW6B95-D3(BJ)": 129.5, "PBE0-D3(BJ)": 128.1, "r²SCAN-D4": 103.1}, {"member": "RuCl2(CO)2 + CH4 → RuH(CH3)Cl2(CO)2", "note": "Its own record has doubts.", "ωB97M-V": 129.6, "PW6B95-D3(BJ)": 133.2, "PBE0-D3(BJ)": 124.4, "r²SCAN-D4": 116.3}, {"member": "RuCl2(CO)2 + H2O → RuH(OH)Cl2(CO)2", "note": "Its own record has doubts.", "ωB97M-V": 123.4, "PW6B95-D3(BJ)": 130.7, "PBE0-D3(BJ)": 128.1, "r²SCAN-D4": 106.6}, {"member": "RuCl2(CO)2 + HCl → RuHCl3(CO)2", "note": "Its own record has doubts.", "ωB97M-V": 66.2, "PW6B95-D3(BJ)": 69.7, "PBE0-D3(BJ)": 66.4, "r²SCAN-D4": 55.3}, {"member": "RuCl2(CO)2 + HI → RuHCl2I(CO)2", "note": "Its own record has doubts.", "ωB97M-V": 50.9, "PW6B95-D3(BJ)": 55.9, "PBE0-D3(BJ)": 68.0, "r²SCAN-D4": 81.2}, {"member": "RuCl2(CO)2 + N2H4 → Ru(NH2)2Cl2(CO)2", "note": "Its own record has doubts.", "ωB97M-V": 37.1, "PW6B95-D3(BJ)": 31.6, "PBE0-D3(BJ)": 36.3, "r²SCAN-D4": -1.2}, {"member": "RuCl2(CO)2 + NH3 → RuH(NH2)Cl2(CO)2", "note": "Its own record has doubts.", "ωB97M-V": 78.6, "PW6B95-D3(BJ)": 86.4, "PBE0-D3(BJ)": 81.3, "r²SCAN-D4": 67.0}], "agreement": {"margin": 4.0, "all methods": {"on_each_member's_sign": {"agree": 7, "disagree": 0, "too_close_to_tell": 1}, "on_each_pair's_order": {"agree": 22, "disagree": 3, "too_close_to_tell": 3}}, "PW6B95-D3(BJ) against ωB97M-V": {"on_each_member's_sign": {"agree": 8, "disagree": 0}, "on_each_pair's_order": {"agree": 25, "disagree": 0, "too_close_to_tell": 3}, "mean_difference": 3.29, "mean_absolute_difference_as_percent_of_the_mean_size": 6.0, "mean_absolute_difference_in_changes_between_members_as_percent_of_their_mean_size": 10.1}, "PBE0-D3(BJ) against ωB97M-V": {"on_each_member's_sign": {"agree": 8, "disagree": 0}, "on_each_pair's_order": {"agree": 23, "disagree": 0, "too_close_to_tell": 5}, "mean_difference": 3.55, "mean_absolute_difference_as_percent_of_the_mean_size": 6.3, "mean_absolute_difference_in_changes_between_members_as_percent_of_their_mean_size": 14.8}, "r²SCAN-D4 against ωB97M-V": {"on_each_member's_sign": {"agree": 7, "disagree": 0, "too_close_to_tell": 1}, "on_each_pair's_order": {"agree": 24, "disagree": 3, "too_close_to_tell": 1}, "mean_difference": -9.48, "mean_absolute_difference_as_percent_of_the_mean_size": 23.3, "mean_absolute_difference_in_changes_between_members_as_percent_of_their_mean_size": 46.1}}}]}